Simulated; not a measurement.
{"property": "segregation of a dopant, solute or vacancy to a planar fault", "host": "InAs", "host_structure": "zinc-blende", "fault": "antiphase boundary on (1 1 0)", "guest": "Cd on a site of In, at a charge of −1", "series": ["Guests on sites of In at the antiphase boundary on (1 1 0) in zinc-blende InAs"], "definition": "A segregation energy is that of the cell with the guest at a site, less that with it at the reference, 7.5 Å from the fault's middle. A negative one means that the fault binds the guest. The two elements change places across the boundary, so that as built like atoms bond, as many of each. As the clean fault relaxed, its two sides moved 0.6 Å sideways from the ideal structure's. The cell has a uniform background of opposite charge, and no free carriers. The record is for this charge alone, which needn't be the stable one.", "method": "r²SCAN, with plane waves and PAW, in a fixed periodic cell of 128 sites, in which the faults lie 17 Å apart and the guest 10.6 Å from its images. The learned potential PET-MAD, which knows no charge, relaxed 16 starts, with the guest or its neighbours pushed off each site. r²SCAN relaxed every atom, from each ideal site, shaken and without symmetry. The plane waves faded out smoothly about a cutoff of 390 eV, with Gaussian smearing of 0.01 eV, and energies are taken to zero width. The k-mesh was 2×2×1, shifted off Γ. The DFT code's search for lower electronic states ran on each final structure, and included magnetic ones. HSE06 and PBEsol repeated the main sites as single points on r²SCAN's structures, at 300 and 300 eV. The structures were scaled by 0.996 for PBEsol, which brings the pure host to that functional's own volume. There is no spin–orbit coupling, and no vibration or temperature. Neighbours are listed out to 3.23 Å, or to 1.22 times the nearest one's distance if that is more.", "known_errors": "No segregation energy has been checked against a measurement. Wider or longer cells moved ten guests' energies by 0.003 eV (3%) on average, and at most by 0.019. A search with about three times the starts, and harder shakes, changed one of 32 cases drawn at random by over 0.01 eV: an interstitial H, by 0.08. None of those guests had a lone pair.", "segregation_energy_on_the_site_nearest_the_fault's_middle_eV": {"r2SCAN": 0.149, "HSE06": 0.167, "PBEsol": 0.103}, "agreement": "The methods agree on the sign. They span 0.064, or 46% of their mean size.", "lowest_site_near_the_fault": {"height_ang": -3.22, "segregation_energy_eV": {"r2SCAN": -0.062, "HSE06": -0.064, "PBEsol": -0.059}}, "sites": [{"height_ang": -1.04, "segregation_energy_eV": {"r2SCAN": 0.149, "HSE06": 0.167, "PBEsol": 0.103}, "r2SCAN": {"without_the_guest": {"neighbours_ang": "1 As at 2.645, 2 As at 2.674, 1 In at 2.766", "bader_charge_e": 0.59}, "neighbours_ang": "1 As at 2.631, 2 As at 2.644, 1 In at 2.708", "move_off_the_site_ang": 0.07, "bader_charge_e": 0.37, "gap_on_a_mesh_that_misses_the_band_edges_eV": 1.01}}, {"height_ang": -3.22, "segregation_energy_eV": {"r2SCAN": -0.062, "HSE06": -0.064, "PBEsol": -0.059}, "r2SCAN": {"without_the_guest": {"neighbours_ang": "2 As at 2.641, 1 As at 2.658, 1 As at 2.696", "bader_charge_e": 0.84}, "neighbours_ang": "2 As at 2.631, 1 As at 2.657, 1 As at 2.684", "move_off_the_site_ang": 0.02, "bader_charge_e": 0.57, "gap_on_a_mesh_that_misses_the_band_edges_eV": 1.11}}, {"height_ang": -5.46, "segregation_energy_eV": {"r2SCAN": 0.024}, "r2SCAN": {"without_the_guest": {"neighbours_ang": "2 As at 2.638, 2 As at 2.645", "bader_charge_e": 0.84}, "neighbours_ang": "1 As at 2.627, 3 As at 2.634", "move_off_the_site_ang": 0.02, "bader_charge_e": 0.56, "gap_on_a_mesh_that_misses_the_band_edges_eV": 1.17}}, {"height_ang": -7.54, "role": "the reference", "stands_at_eV": 0.0, "r2SCAN": {"without_the_guest": {"neighbours_ang": "3 As at 2.647, 1 As at 2.651", "bader_charge_e": 0.84}, "neighbours_ang": "2 As at 2.636, 1 As at 2.642, 1 As at 2.648", "move_off_the_site_ang": 0.02, "bader_charge_e": 0.56, "gap_on_a_mesh_that_misses_the_band_edges_eV": 1.24}}], "clean_fault_r2SCAN": {"energy_mJ_per_m2": 436, "expansion_along_the_normal_ang": 0.04, "volume_for_each_site_ang3": 28.57}, "perfect_crystal_r2SCAN": {"space_group": "F-43m (216)", "unstrained_cell_to_which_the_indices_refer": {"a_ang": 6.109, "b_ang": 6.109, "c_ang": 6.109, "alpha": 90.0, "beta": 90.0, "gamma": 90.0}, "bulk_modulus_at_fixed_shape_and_sites_GPa": 57, "unstrained_gap_eV": 0.09}, "structures_r2SCAN": {"about": "The atoms are those nearest the guest, in Å from it, with z along the fault's normal.", "cell_ang": [[8.64, -6.109, 0.0], [8.64, 6.109, 0.0], [0.0, 0.0, 34.639]], "at_a_height_of_-1.04_ang": ["Cd 0.000 0.000 0.000", "As -0.001 -1.424 -2.213", "As 2.155 1.531 0.019", "As -2.156 1.531 0.019", "In -0.002 -1.818 2.007", "As 2.177 2.682 2.180", "As -2.179 2.681 2.180", "In 2.136 -2.932 -2.129", "In -2.138 -2.932 -2.129", "In 4.302 -0.025 0.051", "In -4.303 -0.025 0.051", "In -0.001 0.063 -4.356", "In 2.184 3.171 -2.087", "In -2.186 3.170 -2.087", "As -0.001 -0.530 4.360", "As 2.141 -3.451 2.175", "As -2.144 -3.451 2.175", "In -0.001 4.228 2.124"], "at_the_reference": ["Cd 0.000 0.000 0.000", "As 2.148 1.525 -0.092", "As -2.149 1.525 -0.092", "As -0.002 -1.531 2.152", "As -0.001 -1.522 -2.166", "In 2.135 -3.043 2.063", "In -2.138 -3.042 2.062", "In 2.180 3.062 2.020", "In -2.184 3.063 2.020", "In -0.001 0.011 4.273", "In -0.001 -0.023 -4.303", "In 4.305 0.042 -0.023", "In -4.306 0.042 -0.023", "In 2.130 -3.042 -2.258", "In -2.132 -3.041 -2.257", "In 2.180 3.058 -2.217", "In -2.183 3.058 -2.217"]}, "run_times": ["r²SCAN relaxation of the perfect crystal, in the DFT code (2 atoms): 10 s on 8 vCPUs (AMD EPYC).", "a search of a boundary's structures on the learned potential PET-MAD (32 atoms): 30 s on 16 vCPUs (AMD EPYC).", "r²SCAN relaxation of a fault, with single points of it and of the perfect crystal, in the DFT code (32 atoms): 606 s on 16 vCPUs (AMD EPYC 9755).", "a search of a guest's sites and forms on the learned potential PET-MAD (128 atoms): 48 s on 16 vCPUs (Intel Xeon).", "r²SCAN runs of the wide cell without a guest, in the DFT code, 2 runs (128 atoms): 34 to 507 s each on 16 vCPUs (Intel Xeon).", "r²SCAN relaxation and single point of a guest at one site, in the DFT code, 4 runs (128 atoms): 256 to 1,478 s each on 16 vCPUs (AMD EPYC, Intel Xeon).", "HSE06 single points on r²SCAN's structures, in the DFT code (128 atoms): 1,197 s on 32 vCPUs (Intel Xeon).", "PBEsol search for the perfect crystal's volume, in the DFT code (2 atoms): 4 s on 8 vCPUs (AMD EPYC).", "PBEsol single points on r²SCAN's structures, in the DFT code, 3 runs (128 atoms): 169 to 341 s each on 16 vCPUs (AMD EPYC, AMD EPYC 9755, Intel Xeon 6975P-C)."]}